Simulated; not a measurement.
{"series": "Core-level shifts of the host's atoms around a guest on a site of Ge in rutile GeO₂", "what_changes": "the guest and the charge, and with them at times the shape or the kind of site", "about": "These values are gathered from the members' own records, and the series may have further members that aren't given here. A pair of members is compared in the methods that have both. The methods disagree on it if two put it in opposite orders, each by more than any stated margin, and it's otherwise too close to tell if one is within that margin. Signs are counted likewise. A percentage is null where the mean size is within the margin. Agreement between methods doesn't show that they're right.", "quantities": [{"quantity": "the Ge 2p shift of the defect's own Ge, or else of the one whose bonds it changes most, or if our count of bonds finds none, of the one within 5.5 Å that has the largest initial-state shift, against its own site in the perfect crystal (or, if it's on none, the mean of the sites), in eV", "methods_and_checks": ["Each is a ΔSCF shift in VASP, with a whole core hole, on r²SCAN's structure in a cell of 144 sites, and is positive for a higher binding energy. A small v is a vacancy. This method missed its lab check: r²SCAN's shifts of hosts' atoms were a mean 56% off those measured for the same bonds at surfaces, at interfaces and in films, mostly too large at charged defects and too small at neutral ones, and its shifts of guests were 89% off. That of Si–H in silicon had the wrong sign, and no metal's line was checked."], "members": [{"member": "Ag_Ge(+1)", "note": "The Ge is on or near a site of its own, 3.5 Å from the nearest part of the defect, and has 6 O at 1.86 to 1.90 Å. It was chosen for its initial-state shift. With the hole the lowest empty level lies only 0.20 eV in PBEsol above the highest filled one, at this k-point. So some charge may have fallen towards that hole, or another final state may lie close by, and this shift is less sure.", "r²SCAN": 0.23, "HSE06": 0.25, "PBEsol": 0.21}, {"member": "Al_Ge(-1)", "note": "The Ge is on or near a site of its own, 2.8 Å from the nearest part of the defect, and has 6 O at 1.85 to 1.91 Å. It was chosen for its initial-state shift.", "r²SCAN": -0.42, "HSE06": -0.43, "PBEsol": -0.41}, {"member": "As_Ge(+1)", "note": "The Ge is on or near a site of its own, 2.9 Å from the nearest part of the defect, and has 6 O at 1.87 to 1.91 Å. It was chosen for its initial-state shift.", "r²SCAN": 0.44, "HSE06": 0.45, "PBEsol": 0.42}, {"member": "As_Ge(-1)", "note": "The Ge is on or near a site of its own, 2.9 Å from the nearest part of the defect, and has 6 O at 1.84 to 1.93 Å. It was chosen for its initial-state shift.", "r²SCAN": -0.57, "HSE06": -0.59, "PBEsol": -0.53}, {"member": "Au_Ge(+1)", "note": "The Ge is on or near a site of its own, 3.5 Å from the nearest part of the defect, and has 6 O at 1.85 to 1.90 Å. It was chosen for its initial-state shift.", "r²SCAN": 0.29, "HSE06": 0.3, "PBEsol": 0.29}, {"member": "Cd_Ge(-2)", "note": "The Ge is on or near a site of its own, 2.9 Å from the nearest part of the defect, and has 6 O at 1.80 to 1.94 Å. It was chosen for its initial-state shift.", "r²SCAN": -0.96, "HSE06": -0.97, "PBEsol": -0.92}, {"member": "Co_Ge(-1)", "note": "The Ge is on or near a site of its own, 2.8 Å from the nearest part of the defect, and has 6 O at 1.85 to 1.92 Å. It was chosen for its initial-state shift.", "r²SCAN": -0.55, "HSE06": -0.53, "PBEsol": -0.55}, {"member": "Ga_Ge(-1)", "note": "The Ge is on or near a site of its own, 2.9 Å from the nearest part of the defect, and has 6 O at 1.85 to 1.92 Å. It was chosen for its initial-state shift.", "r²SCAN": -0.46, "HSE06": -0.47, "PBEsol": -0.44}, {"member": "Hf_Ge(0)", "note": "The Ge is on or near a site of its own, 2.9 Å from the nearest part of the defect, and has 6 O at 1.86 to 1.92 Å. It was chosen for its initial-state shift.", "r²SCAN": -0.07, "HSE06": -0.07, "PBEsol": -0.07}, {"member": "Hg_Ge(-2)", "note": "The Ge is on or near a site of its own, 2.9 Å from the nearest part of the defect, and has 6 O at 1.80 to 1.94 Å. It was chosen for its initial-state shift.", "r²SCAN": -0.96, "HSE06": -0.98, "PBEsol": -0.92}, {"member": "Ir_Ge(-1)", "note": "The Ge is on or near a site of its own, 2.9 Å from the nearest part of the defect, and has 6 O at 1.84 to 1.93 Å. It was chosen for its initial-state shift.", "r²SCAN": -0.63, "HSE06": -0.62, "PBEsol": -0.62}, {"member": "Mo_Ge(+2)", "note": "The Ge is on or near a site of its own, 3.0 Å from the nearest part of the defect, and has 6 O at 1.82 to 1.94 Å. It was chosen for its initial-state shift. With the hole the lowest empty level lies only 0.12 eV in PBEsol above the highest filled one, at this k-point. So some charge may have fallen towards that hole, or another final state may lie close by, and this shift is less sure.", "r²SCAN": 0.78, "HSE06": 0.82, "PBEsol": 0.74}, {"member": "Nb_Ge(+1)", "note": "The Ge is on or near a site of its own, 2.9 Å from the nearest part of the defect, and has 6 O at 1.85 to 1.91 Å. It was chosen for its initial-state shift.", "r²SCAN": 0.39, "HSE06": 0.4, "PBEsol": 0.38}, {"member": "Ni_Ge(0)", "note": "The Ge is on or near a site of its own, 2.9 Å from the nearest part of the defect, and has 6 O at 1.87 to 1.91 Å. It was chosen for its initial-state shift.", "r²SCAN": -0.16, "HSE06": -0.13, "PBEsol": -0.17}, {"member": "Os_Ge(+2)", "note": "The Ge is on or near a site of its own, 3.5 Å from the nearest part of the defect, and has 6 O at 1.83 to 1.98 Å. It was chosen for its initial-state shift.", "r²SCAN": 0.67, "HSE06": 0.69, "PBEsol": 0.65}, {"member": "Pd_Ge(0)", "note": "The Ge is on or near a site of its own, 2.9 Å from the nearest part of the defect, and has 6 O at 1.86 to 1.92 Å. It was chosen for its initial-state shift.", "r²SCAN": -0.16, "HSE06": -0.15, "PBEsol": -0.16}, {"member": "Pt_Ge(0)", "note": "The Ge is on or near a site of its own, 2.9 Å from the nearest part of the defect, and has 6 O at 1.86 to 1.92 Å. It was chosen for its initial-state shift.", "r²SCAN": -0.16, "HSE06": -0.16, "PBEsol": -0.16}, {"member": "Rh_Ge(-1)", "note": "The Ge is on or near a site of its own, 2.9 Å from the nearest part of the defect, and has 6 O at 1.84 to 1.92 Å. It was chosen for its initial-state shift.", "r²SCAN": -0.6, "HSE06": -0.59, "PBEsol": -0.58}, {"member": "Sb_Ge(+1)", "note": "The Ge is on or near a site of its own, 2.9 Å from the nearest part of the defect, and has 6 O at 1.85 to 1.91 Å. It was chosen for its initial-state shift.", "r²SCAN": 0.4, "HSE06": 0.41, "PBEsol": 0.39}, {"member": "Sc_Ge(-1)", "note": "The Ge is on or near a site of its own, 2.9 Å from the nearest part of the defect, and has 6 O at 1.84 to 1.93 Å. It was chosen for its initial-state shift.", "r²SCAN": -0.51, "HSE06": -0.51, "PBEsol": -0.49}, {"member": "Si_Ge(0)", "note": "The Ge is on or near a site of its own, 2.8 Å from the nearest part of the defect, and has 6 O at 1.89 to 1.90 Å. It was chosen for its initial-state shift.", "r²SCAN": 0.05, "HSE06": 0.05, "PBEsol": 0.05}, {"member": "Ta_Ge(+1)", "note": "The Ge is on or near a site of its own, 2.9 Å from the nearest part of the defect, and has 6 O at 1.85 to 1.91 Å. It was chosen for its initial-state shift.", "r²SCAN": 0.41, "HSE06": 0.41, "PBEsol": 0.39}, {"member": "Ti_Ge(0)", "note": "The Ge is on or near a site of its own, 2.9 Å from the nearest part of the defect, and has 6 O at 1.87 to 1.91 Å. It was chosen for its initial-state shift.", "r²SCAN": -0.04, "HSE06": -0.03, "PBEsol": -0.04}, {"member": "V_Ge(+1)", "note": "The Ge is on or near a site of its own, 2.9 Å from the nearest part of the defect, and has 6 O at 1.86 to 1.92 Å. It was chosen for its initial-state shift. With the hole the lowest empty level lies only 0.06 eV in PBEsol above the highest filled one, at this k-point. So some charge may have fallen towards that hole, or another final state may lie close by, and this shift is less sure.", "r²SCAN": 0.4, "HSE06": 0.43, "PBEsol": 0.38}, {"member": "W_Ge(+2)", "note": "The Ge is on or near a site of its own, 3.0 Å from the nearest part of the defect, and has 6 O at 1.84 to 1.95 Å. It was chosen for its initial-state shift.", "r²SCAN": 0.85, "HSE06": 0.88, "PBEsol": 0.81}, {"member": "Y_Ge(-1)", "note": "The Ge is on or near a site of its own, 2.9 Å from the nearest part of the defect, and has 6 O at 1.82 to 1.94 Å. It was chosen for its initial-state shift.", "r²SCAN": -0.55, "HSE06": -0.56, "PBEsol": -0.52}, {"member": "Zn_Ge(-2)", "note": "The Ge is on or near a site of its own, 2.8 Å from the nearest part of the defect, and has 6 O at 1.81 to 1.93 Å. It was chosen for its initial-state shift.", "r²SCAN": -0.94, "HSE06": -0.95, "PBEsol": -0.9}, {"member": "Zr_Ge(0)", "note": "The Ge is on or near a site of its own, 2.9 Å from the nearest part of the defect, and has 6 O at 1.86 to 1.92 Å. It was chosen for its initial-state shift.", "r²SCAN": -0.08, "HSE06": -0.08, "PBEsol": -0.08}], "agreement": {"margin": 0.1, "all methods": {"on_each_member's_sign": {"agree": 24, "disagree": 0, "too_close_to_tell": 4}, "on_each_pair's_order": {"agree": 323, "disagree": 0, "too_close_to_tell": 55}}, "HSE06 against r²SCAN": {"on_each_member's_sign": {"agree": 24, "disagree": 0, "too_close_to_tell": 4}, "on_each_pair's_order": {"agree": 328, "disagree": 0, "too_close_to_tell": 50}, "mean_difference": 0.00643, "mean_absolute_difference_as_percent_of_the_mean_size": 2.8, "mean_absolute_difference_in_changes_between_members_as_percent_of_their_mean_size": 2.8}, "PBEsol against r²SCAN": {"on_each_member's_sign": {"agree": 24, "disagree": 0, "too_close_to_tell": 4}, "on_each_pair's_order": {"agree": 325, "disagree": 0, "too_close_to_tell": 53}, "mean_difference": 0.00214, "mean_absolute_difference_as_percent_of_the_mean_size": 3.8, "mean_absolute_difference_in_changes_between_members_as_percent_of_their_mean_size": 4.2}}}, {"quantity": "the O 1s shift of any O that is bonded to H, or else of the defect's own O, or else of the one whose bonds it changes most, or if our count of bonds finds none, of the one within 5.5 Å that has the largest initial-state shift, against its own site in the perfect crystal (or, if it's on none, the mean of the sites), in eV", "methods_and_checks": ["Each is a ΔSCF shift in VASP, with a whole core hole, on r²SCAN's structure in a cell of 144 sites, and is positive for a higher binding energy. A small v is a vacancy. This method missed its lab check: r²SCAN's shifts of hosts' atoms were a mean 56% off those measured for the same bonds at surfaces, at interfaces and in films, mostly too large at charged defects and too small at neutral ones, and its shifts of guests were 89% off. That of Si–H in silicon had the wrong sign, and no metal's line was checked."], "members": [{"member": "Al_Ge(-1)", "note": "The O is on or near a site of its own, 1.9 Å from the nearest part of the defect, and has 2 Ge at 1.85 to 1.86 Å and 1 Al at 1.88 Å.", "r²SCAN": -0.71, "HSE06": -0.73, "PBEsol": -0.68}, {"member": "As_Ge(+1)", "note": "The O is on or near a site of its own, 1.8 Å from the nearest part of the defect, and has 1 As at 1.83 Å and 2 Ge at 1.91 to 1.97 Å.", "r²SCAN": 0.73, "HSE06": 0.74, "PBEsol": 0.68}, {"member": "As_Ge(-1)", "note": "The O is on or near a site of its own, 2.0 Å from the nearest part of the defect, and has 2 Ge at 1.84 to 1.85 Å and 1 As at 2.03 Å.", "r²SCAN": -1.11, "HSE06": -1.19, "PBEsol": -0.99}, {"member": "Au_Ge(+1)", "note": "The O is on or near a site of its own, 2.0 Å from the nearest part of the defect, and has 2 Ge at 1.88 to 1.93 Å and 1 Au at 1.97 Å. With the hole the lowest empty level lies only 0.15 eV in PBEsol above the highest filled one, at this k-point, and the far atoms feel only part of the charge that they do of a hole in the perfect crystal (71% in PBEsol). So some charge may have fallen towards that hole, or another final state may lie close by, and this shift is less sure.", "r²SCAN": 0.54, "HSE06": 0.63, "PBEsol": 0.53}, {"member": "Cd_Ge(-2)", "note": "The O is on or near a site of its own, 2.1 Å from the nearest part of the defect, and has 2 Ge at 1.79 to 1.80 Å and 1 Cd at 2.14 Å.", "r²SCAN": -1.69, "HSE06": -1.7, "PBEsol": -1.6}, {"member": "Co_Ge(-1)", "note": "The O is on or near a site of its own, 1.9 Å from the nearest part of the defect, and has 2 Ge at 1.85 to 1.86 Å and 1 Co at 1.89 Å.", "r²SCAN": -0.82, "HSE06": -0.81, "PBEsol": -0.76}, {"member": "Ga_Ge(-1)", "note": "The O is on or near a site of its own, 1.9 Å from the nearest part of the defect, and has 2 Ge at 1.85 Å and 1 Ga at 1.94 Å.", "r²SCAN": -0.76, "HSE06": -0.78, "PBEsol": -0.73}, {"member": "Hf_Ge(0)", "note": "The O is on or near a site of its own, 2.0 Å from the nearest part of the defect, and has 2 Ge at 1.86 to 1.87 Å and 1 Hf at 2.03 Å.", "r²SCAN": -0.29, "HSE06": -0.29, "PBEsol": -0.28}, {"member": "Hg_Ge(-2)", "note": "The O is on or near a site of its own, 2.2 Å from the nearest part of the defect, and has 2 Ge at 1.79 to 1.80 Å and 1 Hg at 2.19 Å.", "r²SCAN": -1.8, "HSE06": -1.81, "PBEsol": -1.7}, {"member": "Ir_Ge(-1)", "note": "The O is on or near a site of its own, 2.0 Å from the nearest part of the defect, and has 2 Ge at 1.84 to 1.85 Å and 1 Ir at 2.01 Å.", "r²SCAN": -0.68, "HSE06": -0.69, "PBEsol": -0.58}, {"member": "Mo_Ge(+2)", "note": "The O is on or near a site of its own, 1.8 Å from the nearest part of the defect, and has 1 Mo at 1.85 Å and 2 Ge at 1.94 to 2.04 Å. With the hole the lowest empty level lies only 0.04 eV in r²SCAN and 0.02 eV in PBEsol above the highest filled one, at this k-point, and the far atoms feel only part of the charge that they do of a hole in the perfect crystal (61% in PBEsol). So some charge may have fallen towards that hole, or another final state may lie close by, and this shift is less sure.", "r²SCAN": 1.06, "HSE06": 1.18, "PBEsol": 0.96}, {"member": "Nb_Ge(+1)", "note": "The O is on or near a site of its own, 2.0 Å from the nearest part of the defect, and has 2 Ge at 1.89 Å and 1 Nb at 1.97 Å.", "r²SCAN": 0.43, "HSE06": 0.48, "PBEsol": 0.41}, {"member": "Ni_Ge(0)", "note": "The O is on or near a site of its own, 1.9 Å from the nearest part of the defect, and has 1 Ni at 1.87 Å and 2 Ge at 1.87 to 1.91 Å. With the hole the lowest empty level lies only 0.09 eV in PBEsol above the highest filled one, at this k-point. So some charge may have fallen towards that hole, or another final state may lie close by, and this shift is less sure.", "r²SCAN": -0.36, "HSE06": -0.29, "PBEsol": -0.35}, {"member": "Os_Ge(+2)", "note": "The O is on or near a site of its own, 1.9 Å from the nearest part of the defect, and has 2 Ge at 1.90 to 1.97 Å and 1 Os at 1.92 Å. With the hole the lowest empty level lies only 0.03 eV in r²SCAN and 0.02 eV in PBEsol above the highest filled one, at this k-point, and the far atoms feel only part of the charge that they do of a hole in the perfect crystal (66% in PBEsol). So some charge may have fallen towards that hole, or another final state may lie close by, and this shift is less sure.", "r²SCAN": 0.83, "HSE06": 0.93, "PBEsol": 0.8}, {"member": "Pd_Ge(0)", "note": "The O is on or near a site of its own, 2.0 Å from the nearest part of the defect, and has 2 Ge at 1.86 to 1.89 Å and 1 Pd at 1.96 Å.", "r²SCAN": -0.2, "HSE06": -0.16, "PBEsol": -0.15}, {"member": "Pt_Ge(0)", "note": "The O is on or near a site of its own, 2.0 Å from the nearest part of the defect, and has 2 Ge at 1.86 to 1.89 Å and 1 Pt at 1.98 Å.", "r²SCAN": -0.01, "HSE06": 0.03, "PBEsol": 0.05}, {"member": "Rh_Ge(-1)", "note": "The O is on or near a site of its own, 2.0 Å from the nearest part of the defect, and has 2 Ge at 1.84 to 1.85 Å and 1 Rh at 1.99 Å.", "r²SCAN": -0.78, "HSE06": -0.78, "PBEsol": -0.69}, {"member": "Sb_Ge(+1)", "note": "The O is on or near a site of its own, 2.0 Å from the nearest part of the defect, and has 2 Ge at 1.89 Å and 1 Sb at 1.96 Å.", "r²SCAN": 0.75, "HSE06": 0.76, "PBEsol": 0.71}, {"member": "Sc_Ge(-1)", "note": "The O is on or near a site of its own, 2.0 Å from the nearest part of the defect, and has 2 Ge at 1.84 Å and 1 Sc at 2.03 Å.", "r²SCAN": -0.99, "HSE06": -1.0, "PBEsol": -0.96}, {"member": "Si_Ge(0)", "note": "The O is on or near a site of its own, 1.8 Å from the nearest part of the defect, and has 1 Si at 1.85 Å and 2 Ge at 1.90 Å.", "r²SCAN": -0.01, "HSE06": -0.02, "PBEsol": 0.0}, {"member": "Ta_Ge(+1)", "note": "The O is on or near a site of its own, 2.0 Å from the nearest part of the defect, and has 2 Ge at 1.89 Å and 1 Ta at 1.97 Å.", "r²SCAN": 0.54, "HSE06": 0.57, "PBEsol": 0.51}, {"member": "Ti_Ge(0)", "note": "The O is on or near a site of its own, 1.9 Å from the nearest part of the defect, and has 2 Ge at 1.88 to 1.90 Å and 1 Ti at 1.93 Å.", "r²SCAN": -0.33, "HSE06": -0.31, "PBEsol": -0.33}, {"member": "V_Ge(+1)", "note": "The O is on or near a site of its own, 1.9 Å from the nearest part of the defect, and has 1 V at 1.85 Å and 2 Ge at 1.92 to 1.95 Å. With the hole the lowest empty level lies only 0.11 eV in r²SCAN and 0.03 eV in PBEsol above the highest filled one, at this k-point, and the far atoms feel only part of the charge that they do of a hole in the perfect crystal (69% in PBEsol). So some charge may have fallen towards that hole, or another final state may lie close by, and this shift is less sure.", "r²SCAN": 0.15, "HSE06": 0.23, "PBEsol": 0.1}, {"member": "W_Ge(+2)", "note": "The O is on or near a site of its own, 1.9 Å from the nearest part of the defect, and has 1 W at 1.90 Å and 2 Ge at 1.95 to 1.98 Å. With the hole the lowest empty level lies only 0.18 eV in PBEsol above the highest filled one, at this k-point. So some charge may have fallen towards that hole, or another final state may lie close by, and this shift is less sure.", "r²SCAN": 1.04, "HSE06": 1.1, "PBEsol": 0.97}, {"member": "Y_Ge(-1)", "note": "The O is on or near a site of its own, 2.1 Å from the nearest part of the defect, and has 2 Ge at 1.82 Å and 1 Y at 2.13 Å.", "r²SCAN": -1.1, "HSE06": -1.11, "PBEsol": -1.06}, {"member": "Zn_Ge(-2)", "note": "The O is on or near a site of its own, 2.0 Å from the nearest part of the defect, and has 2 Ge at 1.81 Å and 1 Zn at 2.00 Å.", "r²SCAN": -1.54, "HSE06": -1.57, "PBEsol": -1.46}, {"member": "Zr_Ge(0)", "note": "The O is on or near a site of its own, 2.0 Å from the nearest part of the defect, and has 2 Ge at 1.86 to 1.87 Å and 1 Zr at 2.04 Å.", "r²SCAN": -0.35, "HSE06": -0.34, "PBEsol": -0.34}], "agreement": {"margin": 0.1, "all methods": {"on_each_member's_sign": {"agree": 24, "disagree": 0, "too_close_to_tell": 3}, "on_each_pair's_order": {"agree": 322, "disagree": 0, "too_close_to_tell": 29}}, "HSE06 against r²SCAN": {"on_each_member's_sign": {"agree": 25, "disagree": 0, "too_close_to_tell": 2}, "on_each_pair's_order": {"agree": 327, "disagree": 0, "too_close_to_tell": 24}, "mean_difference": 0.0196, "mean_absolute_difference_as_percent_of_the_mean_size": 4.8, "mean_absolute_difference_in_changes_between_members_as_percent_of_their_mean_size": 5.2}, "PBEsol against r²SCAN": {"on_each_member's_sign": {"agree": 24, "disagree": 0, "too_close_to_tell": 3}, "on_each_pair's_order": {"agree": 322, "disagree": 0, "too_close_to_tell": 29}, "mean_difference": 0.0193, "mean_absolute_difference_as_percent_of_the_mean_size": 6.7, "mean_absolute_difference_in_changes_between_members_as_percent_of_their_mean_size": 6.9}}}]}